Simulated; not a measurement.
{"series": "In clusters on bare TiN(111), ending in Ti", "what_changes": "the number of atoms", "about": "These values are gathered from the members' own records, and the series may have further members that aren't given here. A pair of members is compared in the methods that have both. The methods disagree on it if two put it in opposite orders, each by more than any stated margin, and it's otherwise too close to tell if one is within that margin. Signs are counted likewise. A percentage is null where the mean size is within the margin. Agreement between methods doesn't show that they're right.", "quantities": [{"quantity": "binding of the last atom, against a lone adatom, in eV", "methods_and_checks": ["Slab DFT in our DFT code, on the lowest flat and heaped clusters that a search with learned potentials and DFT found. Each semilocal method relaxed those, and any hybrid's or VASP's values are single points. A positive binding is a gain. One that breaks or much stretches a bond of the slab counts as reacted, and is used only where no other was found, or where most clusters react. A cluster is heaped if an atom sits on top of others, or stands over 1.2 Å above one and clearly further from the slab, so an upright one counts. Any other is called flat, and can be tilted, puckered or even three-dimensional. Either may be a saddle. This method missed our own marks against measurements. In r²SCAN+rVV10, dimers' binding on metals had a median error of 47% (0.09 eV; always guessing the measured median gives 34%), too strong in 6 of 14, with the right sign in 10 of 11 changes over 0.1 eV. Lone atoms' binding, nearly all on metals, had a median error of 26% (0.53 eV; always guessing the measured median gives 15%), too strong in 21 of 26, with the right sign in 48 of 62 changes over 0.1 eV. Whether the flat cluster of six is the lower gave the observed wetting in 50 of 59 pairs, and wrongly said 'wets' in 9 and 'does not wet' in 0, while guessing that metals alone are wetted gets 50. No nitride, silica or passivated face was among these. The search can miss a form's lowest cluster, and the slab, its mesh or a sheet's cell can be too small. A search of twice the effort from another seed, on 25 random pairs whose surface mostly stays intact, ended over 0.1 eV lower for 8 of 129 structures and as much higher for 1 (by at most 1.2 eV, or 11% of that one's binding against free atoms). It found 6 forms that the first hadn't, and missed 3. With a denser mesh (and a metal one layer thicker) or a wider sheet, the binding per atom of 12 clusters of four against free atoms moved by at most 0.09 eV (2%). Heaped less flat moved by at most 0.11 eV (10% of its mean size), but for one case whose new search missed the lowest heap, by 2.0 eV."], "members": [{"member": "2 atoms", "note": "Its own record lists doubts.", "PBEsol": 0.3, "r²SCAN+rVV10": 0.2, "RPBE": 0.17}, {"member": "3 atoms", "note": "Its own record lists doubts.", "PBEsol": 0.5, "r²SCAN+rVV10": 0.41, "RPBE": 0.28}, {"member": "4 atoms", "note": "Its own record lists doubts.", "PBEsol": 0.43, "r²SCAN+rVV10": 0.52, "RPBE": 0.4}], "agreement": {"margin": 0.05, "all methods": {"on_each_member's_sign": {"agree": 3, "disagree": 0}, "on_each_pair's_order": {"agree": 2, "disagree": 1}}, "r²SCAN+rVV10 against PBEsol": {"on_each_member's_sign": {"agree": 3, "disagree": 0}, "on_each_pair's_order": {"agree": 2, "disagree": 1}, "mean_difference": -0.0333, "mean_absolute_difference_as_percent_of_the_mean_size": 22.8, "mean_absolute_difference_in_changes_between_members_as_percent_of_their_mean_size": 95.0}, "RPBE against PBEsol": {"on_each_member's_sign": {"agree": 3, "disagree": 0}, "on_each_pair's_order": {"agree": 2, "disagree": 1}, "mean_difference": -0.127, "mean_absolute_difference_as_percent_of_the_mean_size": 30.9, "mean_absolute_difference_in_changes_between_members_as_percent_of_their_mean_size": 95.0}}}]}